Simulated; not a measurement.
{"series": "Light impurities in WSi₂, at Si vacancies", "what_changes": "the guest", "about": "These values are gathered from the members' own records, and the series may have further members that aren't given here. A pair of members is compared in the methods that have both. The methods disagree on it if two put it in opposite orders, each by more than any stated margin, and it's otherwise too close to tell if one is within that margin. Signs are counted likewise. A percentage is null where the mean size is within the margin. Agreement between methods doesn't show that they're right.", "quantities": [{"quantity": "the static solution energy from the guest's element, with the removed atom going to its own pure element, in eV", "methods_and_checks": ["Calculated in VASP, in an ideal crystal, at r²SCAN's structures, which began from learned potentials' searches. The other methods are single points. We found no sound measurement for this sort of guest and host, so these values are unchecked."], "members": [{"member": "H", "note": "The guest's element is taken as H₂ gas. Its own record lists a doubt.", "r²SCAN": 1.63, "r²SCAN+rVV10": 1.71, "PBEsol": 1.8, "RPBE": 1.67}, {"member": "He", "note": "The guest's element is taken as He gas. Its own record lists a doubt.", "r²SCAN": 3.94, "r²SCAN+rVV10": 4.03, "PBEsol": 4.08, "RPBE": 3.81}, {"member": "B", "note": "The guest's element is taken as α-rhombohedral B. Its own record lists a doubt.", "r²SCAN": 1.45, "r²SCAN+rVV10": 1.48, "PBEsol": 1.54, "RPBE": 1.38}, {"member": "C", "note": "The guest's element is taken as diamond, which is not its standard state. Its own record lists a doubt.", "r²SCAN": 3.76, "r²SCAN+rVV10": 3.81, "PBEsol": 3.8, "RPBE": 3.53}, {"member": "N", "note": "The guest's element is taken as N₂ gas. Its own record lists a doubt.", "r²SCAN": 3.34, "r²SCAN+rVV10": 3.3, "PBEsol": 3.32, "RPBE": 3.54}, {"member": "O", "note": "The guest's element is taken as O₂ gas. Its own record lists a doubt.", "r²SCAN": 1.29, "r²SCAN+rVV10": 1.29, "PBEsol": 1.4, "RPBE": 1.46}, {"member": "F", "note": "The guest's element is taken as F₂ gas. Its own record lists a doubt.", "r²SCAN": 0.49, "r²SCAN+rVV10": 0.51, "PBEsol": 0.86, "RPBE": 0.82}, {"member": "P", "note": "The guest's element is taken as P₂ gas, which is not its standard state. Its own record lists a doubt.", "r²SCAN": -0.51, "r²SCAN+rVV10": -0.68, "PBEsol": -0.76, "RPBE": -0.19}, {"member": "S", "note": "The guest's element is taken as S₂ gas, which is not its standard state. Its own record lists a doubt.", "r²SCAN": 1.48, "r²SCAN+rVV10": 1.31, "PBEsol": 1.04, "RPBE": 1.65}, {"member": "Cl", "note": "The guest's element is taken as Cl₂ gas. Its own record lists a doubt.", "r²SCAN": 4.14, "r²SCAN+rVV10": 4.0, "PBEsol": 3.73, "RPBE": 4.13}, {"member": "Br", "note": "The guest's element is taken as Br₂ gas, which is not its standard state. In the lowest interstitial at least one of the host's atoms has left its own site, which may take a high barrier. The values assume that such an atom stays near, though it may go off altogether and leave the guest with a vacancy. By the quicker settings, the guest in the undisturbed crystal lies about 1.0 eV higher, and would have a higher solution energy, a stronger binding to vacancies and perhaps a lower barrier, by up to that much. Its own record lists a doubt.", "r²SCAN": 5.07, "r²SCAN+rVV10": 4.89, "PBEsol": 4.41, "RPBE": 4.96}, {"member": "I", "note": "The guest's element is taken as I₂ gas, which is not its standard state. In the lowest interstitial at least one of the host's atoms has left its own site, which may take a high barrier. The values assume that such an atom stays near, though it may go off altogether and leave the guest with a vacancy. Its own record lists a doubt.", "r²SCAN": 6.3, "r²SCAN+rVV10": 6.07, "PBEsol": 5.61, "RPBE": 6.24}], "agreement": {"margin": 0.03, "all methods": {"on_each_member's_sign": {"agree": 12, "disagree": 0}, "on_each_pair's_order": {"agree": 59, "disagree": 5, "too_close_to_tell": 2}}, "r²SCAN+rVV10 against r²SCAN": {"on_each_member's_sign": {"agree": 12, "disagree": 0}, "on_each_pair's_order": {"agree": 63, "disagree": 0, "too_close_to_tell": 3}, "mean_difference": -0.055, "mean_absolute_difference_as_percent_of_the_mean_size": 3.6, "mean_absolute_difference_in_changes_between_members_as_percent_of_their_mean_size": 5.7}, "PBEsol against r²SCAN": {"on_each_member's_sign": {"agree": 12, "disagree": 0}, "on_each_pair's_order": {"agree": 62, "disagree": 3, "too_close_to_tell": 1}, "mean_difference": -0.129, "mean_absolute_difference_as_percent_of_the_mean_size": 10.1, "mean_absolute_difference_in_changes_between_members_as_percent_of_their_mean_size": 17.1}, "RPBE against r²SCAN": {"on_each_member's_sign": {"agree": 12, "disagree": 0}, "on_each_pair's_order": {"agree": 62, "disagree": 1, "too_close_to_tell": 3}, "mean_difference": 0.0517, "mean_absolute_difference_as_percent_of_the_mean_size": 5.5, "mean_absolute_difference_in_changes_between_members_as_percent_of_their_mean_size": 9.1}}}, {"quantity": "the static binding energy of an interstitial guest to the vacancy, positive where they attract, in eV", "methods_and_checks": ["Calculated in VASP, in an ideal crystal, at r²SCAN's structures, which began from learned potentials' searches. The other methods are single points. We found no sound measurement for this sort of guest and host, so these values are unchecked."], "members": [{"member": "H", "note": "Its own record lists a doubt.", "r²SCAN": 1.76, "r²SCAN+rVV10": 1.78, "PBEsol": 1.65, "RPBE": 1.59}, {"member": "He", "note": "Its own record lists a doubt.", "r²SCAN": 3.83, "r²SCAN+rVV10": 3.85, "PBEsol": 3.53, "RPBE": 3.58}, {"member": "B", "note": "Its own record lists a doubt.", "r²SCAN+rVV10": 3.34, "PBEsol": 3.45, "RPBE": 3.08}, {"member": "C", "note": "Its own record lists a doubt.", "r²SCAN": 2.92, "r²SCAN+rVV10": 3.04, "PBEsol": 2.9, "RPBE": 2.53}, {"member": "N", "note": "Its own record lists a doubt.", "r²SCAN": 1.8, "r²SCAN+rVV10": 1.87, "PBEsol": 1.63, "RPBE": 1.44}, {"member": "O", "note": "Its own record lists a doubt.", "r²SCAN": 2.1, "r²SCAN+rVV10": 2.13, "PBEsol": 1.98, "RPBE": 1.94}, {"member": "F", "note": "Its own record lists a doubt.", "r²SCAN": 4.25, "r²SCAN+rVV10": 4.36, "PBEsol": 4.3, "RPBE": 4.13}, {"member": "P", "note": "Its own record lists a doubt.", "r²SCAN": 8.09, "r²SCAN+rVV10": 8.26, "PBEsol": 8.22, "RPBE": 7.52}, {"member": "S", "note": "Its own record lists a doubt.", "r²SCAN": 7.02, "r²SCAN+rVV10": 7.2, "PBEsol": 6.94, "RPBE": 6.26}, {"member": "Cl", "note": "Its own record lists a doubt.", "r²SCAN": 6.66, "r²SCAN+rVV10": 6.81, "PBEsol": 6.61, "RPBE": 6.17}, {"member": "Br", "note": "In the lowest interstitial at least one of the host's atoms has left its own site, which may take a high barrier. The values assume that such an atom stays near, though it may go off altogether and leave the guest with a vacancy. By the quicker settings, the guest in the undisturbed crystal lies about 1.0 eV higher, and would have a higher solution energy, a stronger binding to vacancies and perhaps a lower barrier, by up to that much. Its own record lists a doubt.", "r²SCAN": 7.6, "r²SCAN+rVV10": 7.77, "PBEsol": 7.93, "RPBE": 7.2}, {"member": "I", "note": "In the lowest interstitial at least one of the host's atoms has left its own site, which may take a high barrier. The values assume that such an atom stays near, though it may go off altogether and leave the guest with a vacancy. Its own record lists a doubt.", "r²SCAN": 7.85, "r²SCAN+rVV10": 8.03, "PBEsol": 7.94, "RPBE": 7.21}]}]}